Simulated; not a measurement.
{"formula": "Sc2Ni3IrGe4", "space_group": "P-4m2", "property": "Bader charges", "method": {"name": "r²SCAN, with Bader's analysis of the density", "program": "our DFT code", "known_error": "In our tests on over 100 crystals, our DFT code's and VASP's mean charges of an element differed by 0.01 e in the median, and by about 0.3 e at most, in perchlorates, where our DFT code's match a calculation with all the electrons."}, "notes": ["Sites are numbered by element in the order of the structure's list, and are given only where an element's atoms differ by 0.05 e or more.", "A Bader charge is not an oxidation state: in a salt it's usually smaller, and in an alloy it also counts how the atoms share the space.", "Our own script averages the atoms' charges, and gives any maximum of the density on a bond between two like atoms of a non-metal or metalloid to those atoms.", "Electrons between the atoms, as in an electride, count as an atom's unless the density has a maximum there.", "The values leave out spin–orbit coupling."], "structure": {"cell": {"a": 3.897, "c": 9.983}, "sites": [["Sc", "2g", 0, 0.5, 0.2539], ["Ni", "1a", 0, 0, 0], ["Ni", "2g", 0, 0.5, 0.6299], ["Ir", "1b", 0.5, 0.5, 0], ["Ge", "1c", 0.5, 0.5, 0.5], ["Ge", "1d", 0, 0, 0.5], ["Ge", "2g", 0, 0.5, 0.8552]], "relaxed_in": "r²SCAN", "starting_structure": "a guess, made by putting other elements into a known structure and scaling its cell"}, "values": {"mean_charges_e": {"Sc": 1.63, "Ni": -0.51, "Ir": -1.11, "Ge": -0.16}, "charges_of_unlike_sites_e": {"Ni1": -0.11, "Ni2": -0.71, "Ge1": -0.13, "Ge2": -0.12, "Ge3": -0.19}, "mean_basin_volumes_Å3": {"Sc": 11.5, "Ni": 14.1, "Ir": 21.1, "Ge": 16.3}}, "ground_state": {"method": "r²SCAN", "program": "our DFT code", "energy_above_hull_meV_per_atom": 55, "magnetic_order": "none"}, "run_times": {"this_property": ["Our DFT code, r²SCAN single point with Bader charges (10 atoms, 588 k-points): 58 s on 4 vCPUs (AMD EPYC)."]}}